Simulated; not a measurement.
{"material": "P3₁21 GeO₂(10-11) on P2₁3 RuSi(100)", "family": "junctions of semiconductors and insulators", "design": {"substrate": "RuSi", "film": "GeO2 P3_121", "fit": 1}, "method": "One abrupt interface between two stoichiometric slabs in vacuum, at 0 K, with the film strained to the substrate. Indices are on the axes of each space group's standard setting. Each crystal was relaxed beforehand in r²SCAN+rVV10 in VASP. The learned potential PET-MAD ranked its faces and endings, and with D3 chose the arrangement, and but for magnetic metals and some other magnets set the film's thinning and inner displacements and each slab's far face, which DFT holds as they are. r²SCAN+rVV10 in our DFT code (PAW, 480 eV, dipole correction) relaxed up to 6 Å on each side of the interface, and the same atoms of each slab alone, for up to three pairs of endings. The values are those of the pair with the highest work of separation less the cost of its two cuts, which is the potential's less what the bare slabs gain in DFT. That pair's bare film is then compared, by its shape, with a table, made once beforehand, of the substrates that this library's calculations relaxed for the same cut of its face. Here the most like of them lies clearly above the lowest in a cell that tiles this one, of those with no more paired anions. So the film is also started from that lowest slab, strained to fit, and relaxed and run in the same way as the search's. It ends 0.57 J/m² lower, so the work of separation, the film's bare levels and the dipole are that film's. The field that carries the film's band edges to the interface in the joined cell is still fitted with the search's own film. Band edges are those of the unstrained bulk crystals in HSE06, plus any spin–orbit shift, lined up by the atoms' potentials in each slab's middle, and followed to the interface along any field there. The spin–orbit shifts of RuSi are HSE06's own, on that build. They're how far the whole zone's edges move, against the mean potential, when the coupling is turned on. The spin–orbit shifts of GeO₂ are from r²SCAN in VASP.", "check_against_measurements": {"summary": "The valence offsets were compared with published measurements on 103 pairs, whatever face was measured, and the conduction offsets on 40, many of them derived from measured gaps. They were 0.91 and 0.93 eV off (root mean square). Half of the valence offsets were within 0.38 eV, but 19 missed by over 1 eV, and the worst by 3.9 eV. Sorted afterwards, those with a face that is said to be made neutral by a partly filled plane, or with a warning of a field, did no better than predicting no change, and those with a gap of over 6 eV were about 1.2 eV off. The work and the dipole are unchecked. About a fifth of the library was added after this comparison: most of its magnets, ordered alloys and semimetals, every crystal of over 24 atoms, and those with Pr, Nd or a noble gas.", "properties": {"valence offset": {"bar": "missed, with a mean error in a change of 0.92 eV, against a bar of 0.35 and 1.76 for predicting no change", "least_change_taken_as_resolved": "0.95 eV"}, "conduction offset": {"bar": "missed, with a mean error in a change of 0.70 eV, against a bar of 0.35 and 1.42 for predicting no change", "least_change_taken_as_resolved": "0.95 eV"}}}, "warnings": ["Nothing tests how far the two crystals would react in time, or whether this interface could be grown. Other faces, endings or oxygen contents can give very different values."], "caution": "Some of these results are doubtful; see the notes after them.", "substrate": {"formula": "RuSi", "space_group": "P2_13", "lattice_lengths_A": [4.701, 4.701, 4.701], "face": "(100)", "cells_in_the_ending": 1, "outer_planes_before_relaxing": "RuSi, RuSi at 1.1 Å, RuSi at 2.4 Å", "on_the_relaxed_bare_face": "each element's outermost atom lies at a depth of 0.0 Å for Ru and 0.0 Å for Si", "hse06_gap_eV": 0.64, "r2scan_rvv10_gap_without_spin_orbit_coupling_eV": 0.3, "spin_orbit_coupling_included": true, "bare_ionisation_energy_eV": 4.93, "bare_electron_affinity_eV": 4.29}, "film": {"formula": "GeO2", "space_group": "P3_121", "lattice_lengths_A": [4.927, 4.927, 5.651], "face": "(10-11)", "cells_in_the_ending": 1, "outer_planes_before_relaxing": "O, GeO at 0.9 Å, GeO₂ at 1.3 Å, GeO at 1.8 Å", "on_the_relaxed_bare_face": "each element's outermost atom lies at a depth of 0.0 Å for O and 1.1 Å for Ge", "note": "The lattice lengths are the unstrained crystal's, and the bare levels the strained film's.", "hse06_gap_eV": 5.43, "r2scan_rvv10_gap_without_spin_orbit_coupling_eV": 4.14, "spin_orbit_coupling_included": true, "bare_ionisation_energy_eV": 9.51, "bare_electron_affinity_eV": 4.08}, "fit": "2 cells of GeO₂(10-11) on 3 of RuSi(100), with [1-210] along [010], in 66.3 Å² and 228 atoms; the film is strained by −0.4% and −4.6% in the plane and +1.5% along its normal", "values": {"valence_offset_eV": -3.46, "conduction_offset_eV": 1.32, "work_of_separation_J_per_m2": 1.77, "shortest_distance_across_A": 1.69, "interface_dipole_eV": 1.11, "alignment": "straddling (type I), with the lower conduction edge in RuSi and the higher valence edge in RuSi"}, "standard_errors": {}, "definitions": {"valence_offset_eV": "The film's valence edge less the substrate's.", "conduction_offset_eV": "The film's conduction edge less the substrate's.", "work_of_separation_J_per_m2": "The energy to part the interface into two relaxed slabs, with the film still strained.", "shortest_distance_across_A": "The shortest distance between an atom of the substrate and one of the film.", "interface_dipole_eV": "How far joining raises the film's levels against the substrate's, from where a common vacuum level puts them."}, "search": ["the learned potential PET-MAD, with D3's dispersion, relaxed 32 placings, and has a work of separation of 2.43 J/m² for this one, against its own bare slabs", "RuSi ends, before relaxing and in one cell of its face, in RuSi, RuSi at 1.1 Å, RuSi at 2.4 Å", "GeO₂ ends, before relaxing and in one cell of its face, in O, GeO at 0.9 Å, GeO₂ at 1.3 Å, GeO at 1.8 Å", "GeO₂ is chiral, and the search may have laid it in either hand"], "other_endings": [], "bonding": "shortest distance across 1.69 Å (O–Si, the film's atom first); contacts within 1.17 times their covalent radii and 0.7 Å of both atoms' shortest: O–Si 3.0 per nm² at 1.69–1.71 Å, O–Ru 3.0 per nm² at 2.08–2.31 Å, Ge–Ru 3.0 per nm² at 2.37–2.41 Å", "structure": {"cell_A": [[4.701, 0.0, 0.0], [0.0, 14.104, 0.0], [0.0, 0.0, 56.0]], "symbols": "Ru Si Si Ru Ru Si Si Ru Ru Si Si Ru Ru Si Si Ru Ru Si Si Ru Ru Si Si Ru Ru Si Si Ru Ru Si Si Ru Ru Si Si Ru Ru Si Si Ru Ru Si Si Ru Ru Si Si Ru Ru Si Si Ru Ru Si Si Ru Ru Si Si Ru Ru Si Si Ru Ru Si Si Ru Ru Si Si Ru Ru Si Si Ru Ru Si Si Ru Ru Si Si Ru Ru Si Si Ru Ru Si Si Ru Ru Si Si Ru Ru Si Si Ru Ru Si Si Ru Ru Si Si Ru Ru Si Si Ru Ru Si Si Ru Ru Si Si Ru O O Ge O Ge O Ge O O O O Ge O Ge O Ge O O O O Ge O Ge O Ge O O O O Ge O Ge O Ge O O O O Ge O Ge O Ge O O O O Ge O Ge O Ge O O O O Ge O Ge O Ge O O O O Ge O Ge O Ge O O O O Ge O Ge O Ge O O O O Ge O Ge O Ge O O O O Ge O Ge O Ge O O O O Ge O Ge O Ge O O", "substrate_atoms": 120, "positions_from_the_learned_potential_A": [[0.49, 2.01, 6.62], [2.88, 2.8, 6.65], [0.42, 4.34, 7.34], [2.85, 0.48, 7.5], [1.84, 2.91, 8.83], [4.28, 1.94, 8.84], [1.95, 0.43, 9.71], [4.15, 4.15, 9.85], [0.55, 1.79, 11.07], [2.77, 2.77, 11.22], [0.41, 4.29, 12.04], [2.92, 0.56, 12.2], [1.79, 2.92, 13.42], [4.29, 1.94, 13.57], [1.94, 0.41, 14.39], [4.14, 4.14, 14.55], [0.56, 1.79, 15.77], [2.76, 2.76, 15.92], [0.41, 4.29, 16.74], [2.92, 0.56, 16.9], [1.79, 2.92, 18.12], [4.29, 1.94, 18.27], [1.94, 0.41, 19.1], [4.14, 4.14, 19.25], [0.56, 1.79, 20.47], [2.76, 2.76, 20.62], [0.41, 4.29, 21.45], [2.92, 0.56, 21.6], [1.79, 2.92, 22.82], [4.29, 1.94, 22.97], [1.93, 0.43, 23.78], [4.16, 4.17, 23.94], [0.54, 1.84, 25.16], [2.72, 2.84, 25.33], [0.41, 4.29, 26.17], [2.84, 0.61, 26.16], [1.81, 2.93, 27.6], [4.33, 1.9, 27.56], [1.91, 0.38, 28.49], [4.04, 4.16, 28.35], [0.49, 6.71, 6.62], [2.88, 7.5, 6.65], [0.42, 9.04, 7.34], [2.85, 5.18, 7.5], [1.84, 7.62, 8.83], [4.28, 6.64, 8.84], [1.95, 5.13, 9.71], [4.15, 8.85, 9.85], [0.55, 6.49, 11.07], [2.77, 7.47, 11.22], [0.41, 8.99, 12.04], [2.92, 5.27, 12.2], [1.79, 7.62, 13.42], [4.29, 6.64, 13.57], [1.94, 5.11, 14.39], [4.14, 8.84, 14.55], [0.56, 6.49, 15.77], [2.76, 7.46, 15.92], [0.41, 8.99, 16.74], [2.92, 5.27, 16.9], [1.79, 7.62, 18.12], [4.29, 6.64, 18.27], [1.94, 5.11, 19.1], [4.14, 8.84, 19.25], [0.56, 6.49, 20.47], [2.76, 7.46, 20.62], [0.41, 8.99, 21.45], [2.92, 5.27, 21.6], [1.79, 7.62, 22.82], [4.29, 6.64, 22.97], [1.93, 5.13, 23.81], [4.15, 8.81, 23.92], [0.57, 6.56, 25.26], [2.77, 7.48, 25.39], [0.5, 8.92, 26.13], [2.85, 5.21, 26.23], [1.99, 7.36, 27.93], [4.38, 6.56, 27.65], [1.55, 5.08, 28.83], [4.25, 9.11, 28.29], [0.49, 11.41, 6.62], [2.88, 12.2, 6.65], [0.42, 13.74, 7.34], [2.85, 9.88, 7.5], [1.84, 12.32, 8.83], [4.28, 11.34, 8.84], [1.95, 9.84, 9.71], [4.15, 13.55, 9.85], [0.55, 11.19, 11.07], [2.77, 12.17, 11.22], [0.41, 13.69, 12.04], [2.92, 9.97, 12.2], [1.79, 12.32, 13.42], [4.29, 11.34, 13.57], [1.94, 9.82, 14.39], [4.14, 13.54, 14.55], [0.56, 11.19, 15.77], [2.76, 12.17, 15.92], [0.41, 13.69, 16.74], [2.92, 9.97, 16.9], [1.79, 12.32, 18.12], [4.29, 11.34, 18.27], [1.94, 9.82, 19.1], [4.14, 13.54, 19.25], [0.56, 11.19, 20.47], [2.76, 12.17, 20.62], [0.41, 13.69, 21.45], [2.92, 9.97, 21.6], [1.79, 12.32, 22.82], [4.29, 11.34, 22.97], [1.93, 9.81, 23.77], [4.15, 13.54, 23.92], [0.55, 11.19, 25.15], [2.78, 12.14, 25.26], [0.5, 13.68, 26.06], [2.84, 9.86, 26.13], [1.94, 12.2, 27.45], [4.34, 11.38, 27.61], [1.79, 9.93, 28.34], [4.28, 13.71, 28.27], [1.29, 8.81, 49.38], [3.65, 6.56, 48.98], [0.09, 10.16, 48.6], [1.32, 4.61, 48.9], [2.58, 7.94, 48.46], [3.66, 3.87, 47.7], [4.58, 5.31, 48.06], [3.72, 9.1, 47.81], [1.86, 7.39, 46.97], [4.53, 5.85, 46.38], [1.67, 3.97, 45.48], [2.27, 7.92, 45.36], [1.59, 9.48, 44.94], [0.68, 5.32, 44.96], [3.94, 8.16, 44.93], [4.62, 9.72, 44.52], [1.71, 6.6, 44.38], [4.38, 4.92, 43.57], [4.38, 10.14, 42.84], [1.72, 8.47, 42.03], [4.67, 5.35, 41.9], [3.98, 6.92, 41.51], [0.7, 9.78, 41.48], [1.63, 5.59, 41.45], [2.32, 7.15, 41.06], [4.06, 4.04, 40.93], [4.38, 9.41, 40.11], [2.03, 7.58, 39.38], [4.07, 5.91, 38.57], [4.67, 9.84, 38.44], [1.63, 4.35, 38.05], [3.05, 7.22, 38.02], [1.63, 10.08, 37.99], [4.67, 4.59, 37.6], [4.06, 8.53, 37.47], [2.03, 6.85, 36.66], [4.38, 5.02, 35.93], [4.11, 10.43, 35.31], [2.38, 7.26, 35.01], [1.73, 8.85, 34.67], [0.71, 4.68, 34.55], [4.07, 7.49, 34.66], [0.03, 9.09, 34.42], [1.76, 5.97, 34.02], [4.52, 4.31, 33.06], [4.41, 9.58, 32.77], [1.74, 7.85, 31.63], [4.66, 4.81, 31.4], [3.86, 6.31, 31.19], [0.63, 9.15, 31.39], [1.49, 4.98, 30.53], [2.77, 7.35, 30.26], [1.59, 10.45, 30.64], [4.04, 8.75, 30.28], [3.64, 1.76, 49.38], [1.3, 13.61, 48.98], [2.45, 3.11, 48.6], [3.67, 11.66, 48.9], [0.22, 0.89, 48.46], [1.31, 10.92, 47.7], [2.23, 12.36, 48.06], [1.37, 2.05, 47.81], [4.21, 0.34, 46.97], [2.18, 12.91, 46.38], [4.02, 11.03, 45.48], [4.62, 0.87, 45.36], [3.94, 2.43, 44.94], [3.03, 12.37, 44.96], [1.59, 1.11, 44.93], [2.27, 2.67, 44.52], [4.06, 13.66, 44.38], [2.03, 11.98, 43.57], [2.03, 3.09, 42.84], [4.07, 1.42, 42.03], [2.31, 12.41, 41.9], [1.63, 13.97, 41.51], [3.05, 2.73, 41.48], [3.98, 12.64, 41.45], [4.67, 0.1, 41.06], [1.71, 11.09, 40.93], [2.03, 2.36, 40.11], [4.38, 0.53, 39.38], [1.72, 12.96, 38.57], [2.31, 2.79, 38.44], [3.98, 11.41, 38.05], [0.7, 0.16, 38.02], [3.98, 3.03, 37.99], [2.32, 11.64, 37.6], [1.71, 1.48, 37.47], [4.38, 13.9, 36.66], [2.03, 12.07, 35.93], [1.7, 3.33, 35.03], [4.65, 0.24, 34.98], [3.96, 1.78, 34.5], [3.09, 11.68, 34.62], [1.6, 0.47, 34.48], [2.29, 2.01, 34.06], [4.05, 13.01, 34.03], [2.04, 11.24, 33.28], [2.06, 2.5, 32.37], [4.08, 0.77, 31.54], [2.28, 11.78, 31.64], [1.57, 13.31, 31.26], [3.03, 2.04, 31.01], [3.96, 11.94, 31.28], [4.63, 13.46, 30.57], [3.97, 3.46, 30.44], [1.98, 1.72, 29.59]], "relaxed_positions_A": [[0.49, 2.01, 6.62], [2.88, 2.8, 6.65], [0.42, 4.34, 7.34], [2.85, 0.48, 7.5], [1.84, 2.91, 8.83], [4.28, 1.94, 8.84], [1.95, 0.43, 9.71], [4.15, 4.15, 9.85], [0.55, 1.79, 11.07], [2.77, 2.77, 11.22], [0.41, 4.29, 12.04], [2.92, 0.56, 12.2], [1.79, 2.92, 13.42], [4.29, 1.94, 13.57], [1.94, 0.41, 14.39], [4.14, 4.14, 14.55], [0.56, 1.79, 15.77], [2.76, 2.76, 15.92], [0.41, 4.29, 16.74], [2.92, 0.56, 16.9], [1.79, 2.92, 18.12], [4.29, 1.94, 18.27], [1.94, 0.41, 19.1], [4.14, 4.14, 19.25], [0.56, 1.79, 20.47], [2.76, 2.76, 20.62], [0.41, 4.29, 21.45], [2.92, 0.56, 21.6], [1.79, 2.92, 22.82], [4.29, 1.94, 22.97], [1.92, 0.43, 23.8], [4.14, 4.14, 23.95], [0.53, 1.81, 25.16], [2.73, 2.79, 25.33], [0.41, 4.3, 26.16], [2.88, 0.57, 26.24], [1.75, 2.95, 27.55], [4.3, 1.93, 27.65], [1.87, 0.31, 28.6], [4.0, 4.27, 28.4], [0.49, 6.71, 6.62], [2.88, 7.5, 6.65], [0.42, 9.04, 7.34], [2.85, 5.18, 7.5], [1.84, 7.62, 8.83], [4.28, 6.64, 8.84], [1.95, 5.13, 9.71], [4.15, 8.85, 9.85], [0.55, 6.49, 11.07], [2.77, 7.47, 11.22], [0.41, 8.99, 12.04], [2.92, 5.27, 12.2], [1.79, 7.62, 13.42], [4.29, 6.64, 13.57], [1.94, 5.11, 14.39], [4.14, 8.84, 14.55], [0.56, 6.49, 15.77], [2.76, 7.46, 15.92], [0.41, 8.99, 16.74], [2.92, 5.27, 16.9], [1.79, 7.62, 18.12], [4.29, 6.64, 18.27], [1.94, 5.11, 19.1], [4.14, 8.84, 19.25], [0.56, 6.49, 20.47], [2.76, 7.46, 20.62], [0.41, 8.99, 21.45], [2.92, 5.27, 21.6], [1.79, 7.62, 22.82], [4.29, 6.64, 22.97], [1.92, 5.11, 23.83], [4.16, 8.82, 23.91], [0.55, 6.54, 25.21], [2.71, 7.55, 25.38], [0.49, 8.93, 26.14], [2.87, 5.27, 26.24], [2.16, 7.07, 28.19], [4.5, 6.56, 27.65], [1.53, 4.93, 29.03], [4.27, 8.91, 28.34], [0.49, 11.41, 6.62], [2.88, 12.2, 6.65], [0.42, 13.74, 7.34], [2.85, 9.88, 7.5], [1.84, 12.32, 8.83], [4.28, 11.34, 8.84], [1.95, 9.84, 9.71], [4.15, 13.55, 9.85], [0.55, 11.19, 11.07], [2.77, 12.17, 11.22], [0.41, 13.69, 12.04], [2.92, 9.97, 12.2], [1.79, 12.32, 13.42], [4.29, 11.34, 13.57], [1.94, 9.82, 14.39], [4.14, 13.54, 14.55], [0.56, 11.19, 15.77], [2.76, 12.17, 15.92], [0.41, 13.69, 16.74], [2.92, 9.97, 16.9], [1.79, 12.32, 18.12], [4.29, 11.34, 18.27], [1.94, 9.82, 19.1], [4.14, 13.54, 19.25], [0.56, 11.19, 20.47], [2.76, 12.17, 20.62], [0.41, 13.69, 21.45], [2.92, 9.97, 21.6], [1.79, 12.32, 22.82], [4.29, 11.34, 22.97], [1.94, 9.81, 23.78], [4.14, 13.55, 23.92], [0.57, 11.18, 25.13], [2.79, 12.19, 25.31], [0.52, 13.67, 26.08], [2.89, 9.93, 26.11], [1.89, 12.17, 27.48], [4.31, 11.29, 27.7], [1.84, 9.72, 28.22], [4.26, 13.68, 28.3], [1.27, 8.76, 49.51], [3.63, 6.51, 49.11], [0.07, 10.11, 48.73], [1.3, 4.56, 49.03], [2.55, 7.89, 48.59], [3.64, 3.81, 47.82], [4.55, 5.25, 48.18], [3.7, 9.05, 47.94], [1.83, 7.34, 47.1], [4.51, 5.8, 46.51], [1.64, 3.92, 45.6], [2.24, 7.87, 45.48], [1.57, 9.43, 45.07], [0.66, 5.27, 45.09], [3.92, 8.11, 45.06], [4.6, 9.66, 44.64], [1.69, 6.55, 44.51], [4.36, 4.87, 43.7], [4.35, 10.08, 42.97], [1.7, 8.41, 42.15], [4.64, 5.3, 42.02], [3.96, 6.86, 41.63], [0.68, 9.72, 41.6], [1.61, 5.54, 41.58], [2.29, 7.1, 41.19], [4.04, 3.99, 41.05], [4.36, 9.36, 40.24], [2.0, 7.52, 39.51], [4.05, 5.85, 38.7], [4.64, 9.79, 38.57], [1.61, 4.3, 38.18], [3.03, 7.16, 38.15], [1.61, 10.03, 38.12], [4.64, 4.54, 37.73], [4.04, 8.48, 37.6], [2.01, 6.8, 36.78], [4.35, 4.96, 36.05], [4.07, 10.38, 35.44], [2.34, 7.2, 35.12], [1.69, 8.79, 34.81], [0.69, 4.6, 34.68], [4.04, 7.44, 34.8], [-0.01, 9.04, 34.53], [1.73, 5.9, 34.15], [4.49, 4.18, 33.23], [4.37, 9.52, 32.89], [1.76, 7.83, 31.8], [4.61, 4.7, 31.58], [3.85, 6.24, 31.5], [0.64, 9.13, 31.52], [1.45, 4.81, 30.72], [2.84, 7.28, 30.49], [1.55, 10.44, 30.8], [4.07, 8.67, 30.4], [3.62, 1.71, 49.51], [1.28, 13.56, 49.11], [2.42, 3.06, 48.73], [3.65, 11.61, 49.03], [0.2, 0.83, 48.59], [1.29, 10.87, 47.82], [2.2, 12.31, 48.18], [1.34, 1.99, 47.94], [4.18, 0.29, 47.1], [2.16, 12.85, 46.51], [3.99, 10.97, 45.6], [4.6, 0.82, 45.48], [3.92, 2.38, 45.07], [3.01, 12.32, 45.09], [1.57, 1.06, 45.06], [2.25, 2.61, 44.64], [4.04, 13.6, 44.51], [2.01, 11.92, 43.7], [2.0, 3.03, 42.97], [4.05, 1.36, 42.15], [2.29, 12.35, 42.02], [1.61, 13.91, 41.63], [3.03, 2.67, 41.6], [3.96, 12.59, 41.58], [4.64, 0.05, 41.19], [1.69, 11.04, 41.05], [2.01, 2.31, 40.24], [4.35, 0.47, 39.51], [1.7, 12.91, 38.7], [2.29, 2.74, 38.57], [3.96, 11.35, 38.18], [0.68, 0.11, 38.15], [3.96, 2.98, 38.12], [2.29, 11.59, 37.73], [1.69, 1.43, 37.6], [4.36, 13.85, 36.78], [2.0, 12.01, 36.05], [1.7, 3.27, 35.17], [4.64, 0.18, 35.1], [3.95, 1.73, 34.64], [3.06, 11.63, 34.73], [1.6, 0.41, 34.62], [2.28, 1.96, 34.18], [4.05, 12.95, 34.16], [1.98, 11.23, 33.42], [2.02, 2.44, 32.5], [4.04, 0.74, 31.64], [2.22, 11.76, 31.77], [1.5, 13.29, 31.34], [2.97, 1.98, 31.1], [3.9, 11.93, 31.42], [4.54, 13.41, 30.65], [3.86, 3.44, 30.55], [1.93, 1.63, 29.69]], "largest_force_eV_per_A": 0.066}, "notes_on_the_results": {"warnings": ["Alone, the slab of RuSi has states deep in its gap, as a face that isn't fully reconstructed does. Its bare levels, the dipole and the work may therefore be far from a real surface's, and so may the line-up where the crystals hardly bond.", "The slab of GeO₂ carries a field, by which its levels are put 0.20 eV lower at the interface than in its middle. The values are less sure for that.", "The joined cell has next to no gap in r²SCAN, so the offsets depend on how the states there are filled.", "The crystals have begun to react or mix, and the values include that. These atoms have lost at least half of their shortest bonds to their own crystal, and are bonded to the other: 1 O of GeO₂ (from Ge to Si).", "Alone, the slab of GeO₂ has rearranged, moving an atom of O by 2.1 Å. Its bare levels are that slab's, and the work is measured against it.", "The joined cell is the search's own, and wasn't started again from the lower bare film, so it may not be the lowest. A lower one would have a higher work, and could have another line-up and dipole.", "The comparison with measurements had each search's own bare slabs and joined cell, so it doesn't test a work that is found this way.", "The comparison with measurements had no search of the whole zone, and took every spin–orbit shift from r²SCAN, so it doesn't test how the edges of RuSi are found here."]}, "run_times": ["structure search with the learned potential PET-MAD and D3 (228 atoms): 955 s on 16 vCPUs (AMD EPYC).", "r²SCAN+rVV10 potentials and edges of a bulk crystal in our DFT code, 2 runs (8 to 9 atoms): 4 to 6 s each on 16 vCPUs (AMD EPYC).", "HSE06 band edges of a bulk crystal in our DFT code, 2 runs (8 to 9 atoms): 9 s each on 16 vCPUs (AMD EPYC).", "r²SCAN+rVV10 relaxation of a slab in our DFT code, 3 runs (108 to 228 atoms): 251 to 3,308 s each on 16 vCPUs (AMD EPYC).", "r²SCAN+rVV10 single point of a slab in our DFT code (228 atoms): 230 s on 60 vCPUs (Intel Xeon).", "r²SCAN+rVV10 single point of a slab in our DFT code, 2 runs (108 to 120 atoms): 59 to 109 s each on 16 vCPUs (AMD EPYC).", "r²SCAN+rVV10 relaxation of the film that starts from the table's slab in our DFT code (108 atoms): 202 s on 16 vCPUs (Intel Xeon).", "r²SCAN+rVV10 single point of the film that starts from the table's slab in our DFT code (108 atoms): 194 s on 16 vCPUs (Intel Xeon).", "HSE06 band edges of RuSi, at listed points and over the zone, in our DFT code (8 atoms): 16 s on 16 vCPUs (Intel Xeon).", "HSE06 band edges of RuSi over the zone, without and with spin–orbit coupling, each started from r²SCAN, in our DFT code (8 atoms): 74 s on 16 vCPUs (Intel Xeon).", "HSE06 band edges of GeO₂, at listed points and over the zone, in our DFT code (9 atoms): 12 s on 16 vCPUs (Intel Xeon)."]}